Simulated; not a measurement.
{"film": "amorphous In–Si oxide (In:Si = 5:1)", "defect": "an oxygen vacancy", "series": "Oxygen vacancies in amorphous In–Si oxide (In:Si = 5:1), from site to site", "method": "Plane-wave PAW DFT in our DFT code, at the one k-point (¼, ¼, ¼) and at the film's own fixed lattice. r²SCAN found the structures, with the middle of a smooth cutoff at 330 eV in the searches and then at 540 eV. HSE06, DD-PBE0 and HISS are single points at those structures, at 510 eV. DD-PBE0 has 1/ε∞ = 0.274 of exact exchange, by the film's calculated ε∞, and HISS is a double range-separated hybrid. An even number of electrons was relaxed without spin, and then tested for a lower magnetic state in r²SCAN, but in the hybrids only at saddles with a narrow gap. \"HSE06, relaxed\" is no single point, but has each structure converged again in HSE06. At each charge DFT relaxed starting structures about the site, and for a full shell that stayed there a learned potential proposed more. The lowest form at the site was taken, which needn't be the lowest in the cell. Where hops were searched, it then settled, step by step, into any lower minimum that it reaches with its electrons kept, either over less than 0.2 eV or, if that minimum is no hop away, by a way no higher than its lowest hop. Values are for the settled form unless they say otherwise. A vacancy lies at that O site of the perfect film which is left over when all O are matched to those by the least movement, so it can move while trapped electrons stay on some of the same metals. An ionised one often settles at another site, and its main level then includes that move. Annealing, which wasn't done, would let an ionised one find lower sites and the glass close up further about it, and so raise its levels. Where no other start held two electrons, some moved metals or an O by 1 to 3 Å to make room for them, and how fast such a form arises is unknown. A hop moves an O or H by over 1.5 Å to another site, or changes what an H is bonded to. It keeps any trapped electrons at every minimum and saddle on its way, and in r²SCAN has a barrier back of at least 0.15 eV. Its barrier is r²SCAN's highest saddle over the start, with no zero-point energy or correction for images. Where it has several, those within 0.1 eV of that one were tested too, and some lower ones, as where its prefactor is large. Its rate adds the waiting time over any of them that lengthens the wait by a quarter or more in some method. An untested one may still be the slowest. A rate is along that one way, and counts no time in any minimum but the start. A hop's end may fall further. A single hop may be undone, so these aren't the activation energies of diffusion. Climbing-image nudged elastic bands (NEBs) ran towards the likeliest neighbouring minima. A saddle was sought at each hump, and any that converged was relaxed down both sides, until saddles, or NEBs with no hump, joined the two ends, or a few rounds had run. The lowest hops found are given, with each sort of end in turn. Rates are from harmonic transition-state theory with quantum modes and no thermal expansion, times Skodje and Truhlar's tunnelling factor for a parabolic barrier. A prefactor is one saddle's rate divided by exp(−barrier/kT), so it includes the zero-point energy, which the barrier leaves out. Every method's rate has r²SCAN's prefactor, in which any other mode within 15 cm⁻¹ of zero counts as 15. The modes are the whole cell's, at the lower cutoff. Structures and charges are r²SCAN's. A metal counts as bonded to O and to H within 2.65 and 2.45 Å for In and 2.15 and 1.95 Å for Si. A bond to O is broken or made if it passes that by 0.15 Å on both sides. Coordinates are in Å from the O, the vacant site, the H or the middle of two H.", "film's_making": "The film is modelled by 6 cubic and periodic cells of 155 atoms, with no surface and no hydrogen of their own. They're fully oxidised (In at +3, Si at +4), so no cation dopes them, and they have no carriers. A learned potential cooled each from a melt, at 30 K/ps from 1,900 to 700 K, at no pressure. Its cations began mixed at random, and cells so small can't show whether they would separate. r²SCAN relaxed the cells to zero pressure, though a cube keeps a shear stress, mostly of 1 to 2 GPa, and aged them: it put a vacancy (neutral, and +2) or a proton at each O, or a hydride beside each metal atom, relaxed, undid that and relaxed again, and kept forms that were over 0.04 eV lower with no O–O or metal–metal bond. A wider search can still find lower ones. A sputtered or ALD film isn't made so, and its structure may differ.", "known_errors": "A random sample of defects was repeated, across some tens of amorphous oxides of In or Sn with various other cations. At the same structures, 55 r²SCAN barriers differed in VASP by 0.04 eV (root mean square; 5% of their mean). Against the RPA at the same structures, 227 barriers differed by 14% of their mean in r²SCAN, 8% in HSE06, 7% in DD-PBE0 and 18% in HISS (root mean squares). On average r²SCAN's were 7% lower, and HISS's 7% higher. The following tests are of the same methods in amorphous In–Ga–Zn oxides, and not in this film. At 34 sites r²SCAN's search was repeated with twice the effort and another seed. Of their 50 lowest barriers, 37 stayed within 0.05 eV. The rest moved by a median of 24%, and three several-fold, mostly as the defect began in another form. At the full cutoff and with opposite finite differences, 12 hops' r²SCAN prefactors moved by 0.08 of a decade (root mean square; 20%), but the harmonic approximation itself wasn't tested. Converged again in cells eight times as large, in r²SCAN at the lower cutoff, 61 barriers moved by 0.10 eV (root mean square; 12% of their mean), and most where the defect rearranges the film widely. Nine more had saddles whose filled level lay over r²SCAN's conduction edge or within 0.3 eV of it, and at least four of those ionised. Even with their electrons kept at the defect, the nine fell by 25% on average (17% in HSE06 at those structures), and two by over 75%. ", "lab_check": "Nothing that this method gives for defects in this film has been checked against measurements. Against six measured amorphous oxides with Sn or Mg, HSE06's gaps were on average 31% too narrow, and HISS's and DD-PBE0's 12 and 15% off (root mean squares). What follows is of the same method in oxides of In, Ga and Zn alone. We found no measured barrier or rate that is known to be this defect's, so these values are unchecked. Models of films' anneals and transistors' drift that were built on like calculations have missed their tests against measurements.", "cell": {"atoms": "In50 Si10 O95", "side_Å": 12.62, "film's_density_g/cm³": 6.14}, "site": "cell 6, site 98 (In3), an O that was chosen at random, apart from its cell's others", "charges": [{"charge": "+2", "start": {"vacant_O_site_in_the_perfect_film": {"its_metals_(and_how_many_O_each_has)": "In at 2.06 Å (6 O), In at 2.07 Å (6 O), In at 2.09 Å (6 O)", "Bader_charge_e": -1.26, "electron's_potential_energy_over_the_mean_at_O_eV": 0.46}}, "search": "13 relaxations at neighbouring places, 30 NEBs and 33 saddles", "hops": [{"hop": "the vacancy moves", "saddles_on_the_way": 1, "film's_change": {"furthest_move": "O by 1.75 Å", "move_over_0.5_Å": "4 O and 2 In", "bonds_broken": "9 In–O", "bonds_made": "4 In–O"}, "saddle": {"its_unstable_mode_moves_most": "O", "moving_O's_metals": "In at 2.15 Å (6 O), In at 2.22 Å (6 O), In at 2.57 Å (6 O)", "atoms_within_3.5_Å_of_the_moving_O_xyz": "O 0.00 0.00 0.00; In 1.15 1.09 1.46; In -2.11 -0.55 -0.44; In 2.09 0.76 -1.28; O 2.71 -0.02 0.50; O -1.25 -2.44 -0.56; In 0.29 -2.67 0.87; O -1.48 -0.35 -2.51; O -0.77 1.94 2.08; O 1.65 2.58 -0.01; In -1.02 1.70 -2.33; O -2.84 0.01 1.48; In -0.17 -2.23 -2.35; In -1.39 0.04 3.00; O 1.03 1.02 -3.02; O 1.41 -2.91 -1.00; O -2.87 1.49 -1.06", "imaginary_wavenumber_cm⁻¹": 138}, "end": {"metals_about_the_emptied_site": "In4"}, "end_over_the_start_eV": {"r²SCAN": -0.68, "HSE06": -0.81, "DD-PBE0": -0.85, "HISS": -1.03}, "barrier_eV": {"r²SCAN": 0.42, "HSE06": 0.44, "DD-PBE0": 0.44, "HISS": 0.45}, "barrier's_range_across_methods": {"eV": 0.03, "percent_of_their_mean": 6}, "zero-point_change_eV": 0.0, "rates": {"100 °C": {"prefactor_THz": 7.0, "log10_of_the_rate_per_second": {"r²SCAN": 7.1, "HSE06": 6.9, "DD-PBE0": 6.9, "HISS": 6.8}, "range_in_decades": 0.4}, "250 °C": {"prefactor_THz": 7.2, "log10_of_the_rate_per_second": {"r²SCAN": 8.8, "HSE06": 8.6, "DD-PBE0": 8.6, "HISS": 8.5}, "range_in_decades": 0.3}, "400 °C": {"prefactor_THz": 7.3, "log10_of_the_rate_per_second": {"r²SCAN": 9.7, "HSE06": 9.6, "DD-PBE0": 9.5, "HISS": 9.5}, "range_in_decades": 0.2}}, "notes": ["At the saddle, relaxing in HSE06 led to another structure, with a move of 0.5 Å, so that has no value.", "At the end, relaxing in HSE06 led to another structure, with a move of 0.6 Å, so that has no value."]}, {"hop": "the vacancy moves", "saddles_on_the_way": 2, "film's_change": {"furthest_move": "O by 2.13 Å", "move_over_0.5_Å": "23 O and 10 In", "bonds_broken": "16 In–O", "bonds_made": "16 In–O"}, "saddle": {"its_unstable_mode_moves_most": "O", "moving_O's_metals": "Si at 1.62 Å (4 O), In at 2.09 Å (5 O)", "atoms_within_3.5_Å_of_the_moving_O_xyz": "O 0.00 0.00 0.00; Si -0.41 -0.34 1.53; In -1.34 0.17 -1.59; O 0.59 -1.50 2.11; O -2.03 -0.49 1.71; O -0.17 0.98 2.52; In 2.12 -0.76 -1.51; O 0.35 -0.70 -2.71; O 2.86 -0.01 0.43; In 2.21 2.07 0.51; O -0.73 2.05 -2.35; O 2.17 1.60 -1.74; O -3.14 0.82 -0.64; O -1.23 -3.04 0.48", "imaginary_wavenumber_cm⁻¹": 31}, "end": {"metals_about_the_emptied_site": "In4"}, "end_over_the_start_eV": {"r²SCAN": 0.3, "HSE06": 0.38, "DD-PBE0": 0.39, "HISS": 0.41}, "barrier_eV": {"r²SCAN": 0.47, "HSE06": 0.55, "DD-PBE0": 0.56, "HISS": 0.6}, "barrier's_range_across_methods": {"eV": 0.13, "percent_of_their_mean": 24}, "zero-point_change_eV": 0.0, "rates": {"100 °C": {"prefactor_THz": 0.56, "log10_of_the_rate_per_second": {"r²SCAN": 5.3, "HSE06": 4.3, "DD-PBE0": 4.2, "HISS": 3.6}, "range_in_decades": 1.8}, "250 °C": {"prefactor_THz": 0.57, "log10_of_the_rate_per_second": {"r²SCAN": 7.2, "HSE06": 6.4, "DD-PBE0": 6.4, "HISS": 5.9}, "range_in_decades": 1.3}, "400 °C": {"prefactor_THz": 0.57, "log10_of_the_rate_per_second": {"r²SCAN": 8.2, "HSE06": 7.6, "DD-PBE0": 7.6, "HISS": 7.2}, "range_in_decades": 1.0}}}, {"hop": "the vacancy moves", "saddles_on_the_way": 3, "film's_change": {"furthest_move": "O by 2.02 Å", "move_over_0.5_Å": "20 O and 8 In", "bonds_broken": "17 In–O", "bonds_made": "18 In–O"}, "saddle": {"its_unstable_mode_moves_most": "O", "moving_O's_metals": "In at 2.03 Å (6 O), In at 2.23 Å (6 O)", "atoms_within_3.5_Å_of_the_moving_O_xyz": "O 0.00 0.00 0.00; In -1.07 -1.07 -1.35; In 1.75 -1.38 0.13; In 0.05 2.57 -1.07; O -2.67 -0.82 0.45; O 0.49 -2.82 -0.88; O 1.74 1.06 2.20; O -0.77 2.21 1.89; In -2.49 1.55 0.84; In -1.49 -1.70 2.08; Si 0.85 2.40 1.92; O 2.75 -0.58 -1.65; O 1.11 -2.17 2.24; O 1.50 1.85 -2.40; O 1.36 3.11 0.53; O -0.03 -1.12 -3.27", "imaginary_wavenumber_cm⁻¹": 88}, "end": {"metals_about_the_emptied_site": "In3"}, "end_over_the_start_eV": {"r²SCAN": -0.03, "HSE06": 0.06, "DD-PBE0": 0.06, "HISS": 0.09}, "barrier_eV": {"r²SCAN": 0.69, "HSE06": 0.88, "DD-PBE0": 0.91, "HISS": 1.07}, "barrier's_range_across_methods": {"eV": 0.38, "percent_of_their_mean": 43}, "zero-point_change_eV": -0.04, "rates": {"100 °C": {"prefactor_THz": 6.6, "log10_of_the_rate_per_second": {"r²SCAN": 3.5, "HSE06": 0.9, "DD-PBE0": 0.5, "HISS": -1.7}, "range_in_decades": 5.1}, "250 °C": {"prefactor_THz": 5.6, "log10_of_the_rate_per_second": {"r²SCAN": 6.1, "HSE06": 4.2, "DD-PBE0": 4.0, "HISS": 2.4}, "range_in_decades": 3.7}, "400 °C": {"prefactor_THz": 5.2, "log10_of_the_rate_per_second": {"r²SCAN": 7.5, "HSE06": 6.1, "DD-PBE0": 5.9, "HISS": 4.7}, "range_in_decades": 2.9}}}], "notes": ["At the start, relaxing in HSE06 led to another structure, with a move of 0.6 Å, so that has no value."]}, {"charge": "0", "start": {"vacant_O_site_in_the_perfect_film": {"its_metals_(and_how_many_O_each_has)": "In at 2.06 Å (6 O), In at 2.07 Å (6 O), In at 2.09 Å (6 O)", "Bader_charge_e": -1.26, "electron's_potential_energy_over_the_mean_at_O_eV": 0.46}, "trapped_electrons": {"of_the_highest_filled_level": "In with 5 O has 15% (and gains 0.50 e), In with 5 O has 10% (and gains 0.30 e), In with 5 O has 9% (and gains 0.27 e)", "closest_of_those_metals": "In–In at 3.08 Å, against 3.23 in the perfect film"}}, "search": "14 relaxations at neighbouring places, 12 NEBs and 16 saddles", "ionising": "It can give electrons to the conduction band. In r²SCAN the lowest such way found has its top 0.14 eV over the start. That is only an upper bound, and has no rate, since the band lies well over its true edge at this k-point.", "hops": "None with a converged saddle and its electrons trapped all the way was found within about 3.5 eV, which doesn't show that there is none.", "notes": ["The search went on past any minimum in which its electrons stayed on the same two metals, or in the same lone pair of a Sn, Sb or Ge, and counted that as its own site."]}], "note_on_the_runs": "A run of rough relaxations has up to four, with the time of all and the steps of the longest.", "run_times": ["rough r²SCAN relaxations of a search, in our DFT code, 8 runs (154 atoms): 192 to 631 s each on 4 vCPUs (AMD EPYC, Intel Xeon).", "rough r²SCAN bands, with their saddles and descents, in our DFT code, 42 runs (154 atoms): 236 to 6,626 s each on 4 vCPUs (AMD EPYC, Intel Xeon).", "r²SCAN saddle search and single point, in our DFT code, 4 runs (154 atoms): 178 to 1,008 s each on 8 vCPUs (AMD EPYC, Intel Xeon).", "single points in HSE06, DD-PBE0, HISS, with the search for lower states, in our DFT code, 6 runs (154 atoms): 36 to 45 s each on one H100.", "HSE06 saddle search and single point, in our DFT code, 3 runs (154 atoms): 27 to 58 s each on one H100.", "r²SCAN relaxation and single point, in our DFT code, 3 runs (154 atoms): 157 to 586 s each on 8 vCPUs (AMD EPYC, Intel Xeon).", "HSE06 relaxation and single point, in our DFT code, 3 runs (154 atoms): 20 to 50 s each on one H100.", "the whole cell's rough r²SCAN force constants, by finite differences, in our DFT code, 5 runs (154 atoms): 130 to 156 s each on one H100.", "single points in r²SCAN, HSE06, DD-PBE0, HISS, with the search for lower states, in our DFT code, 2 runs (154 atoms): 43 to 44 s each on one H100."]}